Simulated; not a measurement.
{"formula": "Eu3Sc2Sb3O14", "space_group": "Cm", "property": "magnetic ground state among collinear orders", "method": {"name": "r²SCAN", "program": "dft", "known_error": "On compounds whose moments are Eu's in our tests, it told rightly whether a magnet has a net moment or is an antiferromagnet in 40 of 65, gave a net moment to 25 of the 51 antiferromagnets, and gave moments to all 6 that have no magnetic order. Its competing phases and elements may have used any of our builds. Put on one zero, their energies agreed within 0.13 meV per atom in nine of ten, but about one magnetic run in fifty ended in another state."}, "notes": ["The moments are spins alone, and a site's is that within a sphere whose radius is about 0.4 of its atom's shortest bond.", "A label such as Eu1 counts that element's sites, in the structure's order.", "The values with spin–orbit coupling rest on a further run, with no atom moved and the spins started along c. All the others leave it out.", "The polarisation is averaged over about 0.1 eV.", "Eu's filled 4f levels lie too high, and can add states of one spin at the Fermi level, so the polarisation may be far too large.", "r²SCAN puts Eu's filled 4f levels too high, which narrows the gap of a compound of divalent Eu or closes it, and its volume can be 5% too small.", "Without a U, r²SCAN can turn an insulating oxide or halide with moments into a metal.", "r²SCAN can choose the wrong magnetic order in a metal."], "caution": "Some of these results are doubtful; see the notes after them.", "structure": {"cell": {"a": 12.74, "b": 7.419, "c": 7.38, "beta": 124.59}, "sites": [["Eu", "2a", 0, 0, 0], ["Eu", "4b", 0.244, 0.2492, 0.5082], ["Sc", "2a", 0.4971, 0, 0.0068], ["Sc", "2a", 0.9687, 0, 0.4514], ["Sb", "2a", 0.4977, 0, 0.5097], ["Sb", "4b", 0.2473, 0.2488, 0.0064], ["O", "2a", 0.1023, 0, 0.3912], ["O", "2a", 0.1818, 0, 0.9455], ["O", "2a", 0.4141, 0, 0.6624], ["O", "2a", 0.5746, 0, 0.3455], ["O", "2a", 0.8213, 0, 0.0976], ["O", "2a", 0.8848, 0, 0.6112], ["O", "4b", 0.1195, 0.3015, 0.6891], ["O", "4b", 0.1286, 0.2919, 0.088], ["O", "4b", 0.3672, 0.2114, 0.9268], ["O", "4b", 0.3817, 0.2104, 0.332]], "relaxed_in": "r²SCAN", "starting_structure": "a guess, made by putting other elements into another crystal's structure, and relaxing or resizing it with learned potentials"}, "values": {"magnetic_order": "ferromagnetic", "kind_of_order_is_decided_in_this_method": false, "net_moment_μB_per_formula_unit": 19.95, "magnetisation_T": 0.81, "site_moments_μB": {"Eu1": 6.44, "Eu2": 6.44, "O1": -0.04, "O6": -0.04}, "spin_polarisation_at_fermi_level_percent": 98, "with_spin_orbit": {"sizes_of_spin_moments_μB": {"Eu": 6.42}, "net_spin_moment_μB_per_formula_unit": 19.9}, "without_it_on_the_same_k_points": {"sizes_of_spin_moments_μB": {"Eu": 6.44}, "net_spin_moment_μB_per_formula_unit": 19.97}, "list_of_orders": [{"order": "parallel spins", "energy_meV_per_magnetic_atom": 0}, {"order": "spins opposed in none of the Eu2–Eu2 pairs at 3.70 Å, none at 3.72 Å, none of the Eu1–Eu2 pairs at 3.72 Å, all at 6.25 Å and all of the Eu2–Eu2 pairs at 6.37 Å", "energy_meV_per_magnetic_atom": 1.6}, {"order": "spins opposed in none of the Eu2–Eu2 pairs at 3.70 Å, none at 3.72 Å, half of the Eu1–Eu2 pairs at 3.72 Å, none at 6.25 Å and none of the Eu2–Eu2 pairs at 6.37 Å", "energy_meV_per_magnetic_atom": 2.5}, {"order": "spins opposed in all of the Eu2–Eu2 pairs at 3.70 Å, none at 3.72 Å, 1/4 of the Eu1–Eu2 pairs at 3.72 Å, half at 6.25 Å and half of the Eu2–Eu2 pairs at 6.37 Å", "energy_meV_per_magnetic_atom": 2.8}]}, "ground_state": {"method": "r²SCAN", "program": "dft", "energy_above_hull_meV_per_atom": 0}, "notes_on_the_results": {"notes": ["By their coarse meshes of k-points, the list's energies can be several meV off.", "The magnetic order is undecided, since the lowest states are too close to rank with confidence. One of them has opposed spins and no net moment, and the values are for another.", "This is the lowest state found from 12 collinear starts. The list's distances and energies, per Eu, are from rougher runs with fewer k-points, on the structure relaxed from parallel spins. With the full k-points, and relaxed only where that promised a gain, the best other state lies 1.6 meV per Eu higher. The list leaves out further states, from +2.6 up.", "It isn't a half-metal: the minority spin has a gap of 3.34 eV, but the Fermi level lies 0.24 eV above it."]}}